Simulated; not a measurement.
{"formula": "Ra3P6O6N8", "space_group": "P-3", "property": "band gap", "method": {"name": "HSE06, without phonons or spin–orbit coupling, but for the values that name the coupling", "program": "dft", "known_error": "In our tests on crystals other than halides to which it gave 4 to 6 eV, HSE06 missed 14 measured band gaps by 0.4 eV on average, nearly always too narrow, and 28 edges of absorption by as much, either way."}, "notes": ["The change that spin–orbit coupling makes to the gap is from HSE06 made self-consistent with it.", "The remaining notes are on the crystal's structure and ground state.", "Nearly all the compounds of Ra from which the hull is built are copies of like elements' compounds, so a missing competing phase is likelier than usual."], "values": {"band_gap_eV": 5.88, "gap_type": "direct", "valence_top_at": "Γ", "conduction_bottom_at": "Γ", "least_direct_gap_eV": 5.88, "band_gap_with_spin_orbit_eV": 5.88, "least_direct_gap_with_spin_orbit_eV": 5.88}, "structure": {"cell": {"a": 7.469, "c": 6.521}, "sites": [["Ra", "1a", 0, 0, 0], ["Ra", "2d", "1/3", "2/3", 0.1142], ["P", "6g", 0.1771, 0.4012, 0.5989], ["O", "6g", 0.0802, 0.3697, 0.8119], ["N", "2d", "1/3", "2/3", 0.5689], ["N", "6g", 0.0213, 0.328, 0.4064]], "relaxed_in": "r²SCAN", "starting_structure": "a guess, made by putting other elements into another crystal's structure, with its cell estimated from like compounds, by learned potentials and a fit to DFT's volumes"}, "ground_state": {"method": "r²SCAN", "program": "dft", "energy_above_hull_meV_per_atom": 0, "band_gap_eV": 5.04, "band_gap_with_spin_orbit_eV": 5.04, "magnetic_order": "none"}, "notes_on_the_results": {"notes": ["The valence bands are as high at A, to within 0.01 eV."]}, "run_times": {"this_property": ["HSE06 single point with band energies, 2 runs (23 atoms): 29 s (12 k-points, bands at 2 k-points) and 35 s (18 k-points, bands at 3 k-points) on 16 vCPUs (Intel Xeon).", "HSE06+SOC single point with band energies (23 atoms, 12 k-points, bands at 2 k-points): 11 min on 32 vCPUs (Intel Xeon).", "Together these used 6.3 vCPU-hours."]}}